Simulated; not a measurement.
{"series": "The midpoint of the slip by 1/6[1 1 -2] on (1 1 1) in fcc Au with a guest on a twelfth of the sites of Au", "what_changes": "the guest", "about": "These values are gathered from the members' own records, and the series may have further members that aren't given here. A pair of members is compared in the methods that have both. The methods disagree on it if two put it in opposite orders, each by more than any stated margin, and it's otherwise too close to tell if one is within that margin. Signs are counted likewise. A percentage is null where the mean size is within the margin. Agreement between methods doesn't show that they're right.", "quantities": [{"quantity": "the fault's energy, in mJ/m²", "methods_and_checks": ["r²SCAN relaxed a member in the DFT code, with plane waves and PAW, and any other functional is a single point on that structure, scaled to its own volume but for HSE06 and TASK. The energy of slip hasn't been checked against measurements."], "members": [{"member": "none", "r2SCAN": 72.0, "PBEsol": 90.1, "RPBE": 62.4}, {"member": "Ni", "note": "Its 3 quasirandom cells span 0.0 mJ/m². For 19 of the structures r²SCAN's search found a state with moments on most atoms of an element, of up to 0.8 μB, and up to 1.5 meV an atom lower. The host isn't a magnet, so that was taken as the functional's error, and the state without spin is given.", "r2SCAN": 87.2, "PBEsol": 104.0, "RPBE": 75.2}, {"member": "Pd", "note": "Its 3 quasirandom cells span 0.2 mJ/m².", "r2SCAN": 94.2, "PBEsol": 112.0, "RPBE": 81.4}, {"member": "In", "note": "Its 3 quasirandom cells span 0.8 mJ/m².", "r2SCAN": 51.3, "PBEsol": 60.4, "RPBE": 42.5}, {"member": "Sn", "note": "Its 3 quasirandom cells span 0.9 mJ/m².", "r2SCAN": 43.8, "PBEsol": 56.2, "RPBE": 36.9}, {"member": "Pt", "note": "Its 3 quasirandom cells span 0.2 mJ/m².", "r2SCAN": 92.1, "PBEsol": 108.0, "RPBE": 80.5}], "agreement": {"margin": 3.0, "all methods": {"on_each_member's_sign": {"agree": 6, "disagree": 0}, "on_each_pair's_order": {"agree": 14, "disagree": 0, "too_close_to_tell": 1}}, "PBEsol against r2SCAN": {"on_each_member's_sign": {"agree": 6, "disagree": 0}, "on_each_pair's_order": {"agree": 14, "disagree": 0, "too_close_to_tell": 1}, "mean_difference": 15.0, "mean_absolute_difference_as_percent_of_the_mean_size": 20.4, "mean_absolute_difference_in_changes_between_members_as_percent_of_their_mean_size": 15.9}, "RPBE against r2SCAN": {"on_each_member's_sign": {"agree": 6, "disagree": 0}, "on_each_pair's_order": {"agree": 14, "disagree": 0, "too_close_to_tell": 1}, "mean_difference": -10.3, "mean_absolute_difference_as_percent_of_the_mean_size": 14.0, "mean_absolute_difference_in_changes_between_members_as_percent_of_their_mean_size": 10.5}}}]}